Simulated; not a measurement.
{"material": "F-43m ZnSe(100) on Pm-3m KMgF₃(100)", "family": "junctions of semiconductors and insulators", "design": {"substrate": "KMgF3", "film": "ZnSe", "fit": 1}, "method": "One abrupt interface between two stoichiometric slabs in vacuum, at 0 K, with the film strained to the substrate. Indices are on the axes of each space group's standard setting. Each crystal was relaxed beforehand in r²SCAN+rVV10 in VASP. The learned potential PET-MAD ranked its faces and endings, and with D3 chose the arrangement, and but for magnetic metals and some other magnets set the film's thinning and inner displacements and each slab's far face, which DFT holds as they are. r²SCAN+rVV10 in our DFT code (PAW, 480 eV, dipole correction) relaxed up to 6 Å on each side of the interface, and the same atoms of each slab alone, for up to three pairs of endings. The values are those of the pair with the highest work of separation less the cost of its two cuts, which is the potential's less what the bare slabs gain in DFT. Band edges are those of the unstrained bulk crystals in HSE06, plus any spin–orbit shift from r²SCAN in VASP, lined up by the atoms' potentials in each slab's middle, and followed to the interface along any field there.", "check_against_measurements": {"summary": "The valence offsets were compared with published measurements on 103 pairs, whatever face was measured, and the conduction offsets on 40, many of them derived from measured gaps. They were 0.91 and 0.93 eV off (root mean square). Half of the valence offsets were within 0.38 eV, but 19 missed by over 1 eV, and the worst by 3.9 eV. Sorted afterwards, those with a face that is said to be made neutral by a partly filled plane, or with a warning of a field, did no better than predicting no change, and those with a gap of over 6 eV were about 1.2 eV off. The work and the dipole are unchecked. About a fifth of the library was added after this comparison: most of its magnets, ordered alloys and semimetals, every crystal of over 24 atoms, and those with Pr, Nd or a noble gas.", "properties": {"valence offset": {"bar": "missed, with a mean error in a change of 0.92 eV, against a bar of 0.35 and 1.76 for predicting no change", "least_change_taken_as_resolved": "0.95 eV"}, "conduction offset": {"bar": "missed, with a mean error in a change of 0.70 eV, against a bar of 0.35 and 1.42 for predicting no change", "least_change_taken_as_resolved": "0.95 eV"}}}, "known_limit": "Our DFT code often warns that a k-mesh, which is shifted off Γ, lacks the crystal's symmetry. For 107 bulk crystals with that warning, the HSE06 gaps were within 0.1 eV of VASP's. Its effect on the slabs is untested.", "warnings": ["Nothing tests how far the two crystals would react in time, or whether this interface could be grown. Other faces, endings or oxygen contents can give very different values."], "caution": "Some of these results are doubtful; see the notes after them.", "substrate": {"formula": "KMgF3", "space_group": "Pm-3m", "lattice_lengths_A": [3.95, 3.95, 3.95], "face": "(100)", "cells_in_the_ending": 1, "outer_planes_before_relaxing": "MgF₂, KF at 2.0 Å", "on_the_relaxed_bare_face": "each element's outermost atom lies at a depth of 0.0 Å for F, 0.1 Å for Mg and 2.0 Å for K", "hse06_gap_eV": 9.8, "r2scan_rvv10_gap_without_spin_orbit_coupling_eV": 8.41, "spin_orbit_coupling_included": false, "bare_ionisation_energy_eV": 9.38, "bare_electron_affinity_eV": -0.42}, "film": {"formula": "ZnSe", "space_group": "F-43m", "lattice_lengths_A": [5.645, 5.645, 5.645], "face": "(100)", "cells_in_the_ending": 2, "outer_planes_before_relaxing": "Zn, Se₂ at 1.4 Å, Zn₂ at 2.8 Å", "on_the_relaxed_bare_face": "each element's outermost atom lies at a depth of 0.0 Å for Zn and 0.1 Å for Se", "note": "The lattice lengths are the unstrained crystal's, and the bare levels the strained film's.", "hse06_gap_eV": 2.34, "r2scan_rvv10_gap_without_spin_orbit_coupling_eV": 1.87, "spin_orbit_coupling_included": true, "bare_ionisation_energy_eV": 5.82, "bare_electron_affinity_eV": 3.48}, "fit": "2 cells of ZnSe(100) on 2 of KMgF₃(100), with [001] along [011], in 31.2 Å² and 78 atoms; the film is strained by −1.0% and −1.0% in the plane and +1.2% along its normal", "values": {"valence_offset_eV": 3.95, "conduction_offset_eV": -3.51, "work_of_separation_J_per_m2": 0.63, "shortest_distance_across_A": 2.07, "interface_dipole_eV": 0.39, "alignment": "straddling (type I), with the lower conduction edge in ZnSe and the higher valence edge in ZnSe"}, "standard_errors": {}, "definitions": {"valence_offset_eV": "The film's valence edge less the substrate's.", "conduction_offset_eV": "The film's conduction edge less the substrate's.", "work_of_separation_J_per_m2": "The energy to part the interface into two relaxed slabs, with the film still strained.", "shortest_distance_across_A": "The shortest distance between an atom of the substrate and one of the film.", "interface_dipole_eV": "How far joining raises the film's levels against the substrate's, from where a common vacuum level puts them."}, "search": ["the learned potential PET-MAD, with D3's dispersion, relaxed 32 placings of 4 pairs of endings, and has a work of separation of 0.67 J/m² for this one", "KMgF₃ ends, before relaxing and in one cell of its face, in MgF₂, KF at 2.0 Å", "ZnSe(100) is made neutral by a partly filled outer plane, and ends, before relaxing and in 2 cells of its face, in Zn, Se₂ at 1.4 Å, Zn₂ at 2.8 Å"], "other_endings": ["in the same DFT with KMgF₃ ending in KF, MgF₂ at 2.0 Å, which ranks 0.14 J/m² behind: valence offset +4.54 eV, conduction offset −2.92 eV, dipole +2.27 eV and work of separation 0.49 J/m², with a bare ionisation energy of 8.10 eV for KMgF₃ and Zn–F nearest across (its joined cell's furthest atom, of Zn, moved 0.76 Å; less sure, for a rearranged bare slab)", "in the same DFT with KMgF₃ ending in KF, MgF₂ at 2.0 Å and ZnSe ending in Se, Zn₂ at 1.4 Å, Se₂ at 2.8 Å, which ranks 0.76 J/m² behind: valence offset +1.06 eV, conduction offset −6.39 eV, dipole +0.18 eV and work of separation 0.16 J/m², with a bare ionisation energy of 8.10 eV for KMgF₃, a bare ionisation energy of 7.21 eV for ZnSe and Se–F nearest across (its joined cell's furthest atom, of Zn, moved 0.50 Å)"], "bonding": "shortest distance across 2.07 Å (Zn–F, the film's atom first); contacts within 1.17 times their covalent radii and 0.7 Å of both atoms' shortest: Zn–F 3.2 per nm² at 2.07 Å, Se–Mg 6.4 per nm² at 2.86 Å", "structure": {"cell_A": [[3.95, 3.95, 0.0], [-3.95, 3.95, 0.0], [0.0, 0.0, 51.2]], "symbols": "K F Mg F F K F Mg F F K F Mg F F K F Mg F F K F Mg F F K F Mg F F K F Mg F F K F Mg F F K F Mg F F K F Mg F F Zn Se Se Zn Zn Se Se Zn Zn Se Se Zn Zn Se Se Zn Zn Se Se Zn Zn Se Se Zn Zn Se Se Zn", "substrate_atoms": 50, "positions_from_the_learned_potential_A": [[-0.0, 7.9, 6.68], [1.97, 1.98, 6.6], [1.97, 1.97, 8.58], [-0.0, 1.97, 8.6], [-1.98, 3.95, 8.6], [-0.0, 7.9, 10.59], [1.97, 1.97, 10.58], [1.98, 1.98, 12.56], [0.0, 1.98, 12.56], [-1.98, 3.95, 12.56], [0.0, 0.0, 14.54], [1.98, 1.98, 14.54], [1.98, 1.98, 16.51], [0.0, 1.98, 16.51], [-1.98, 3.95, 16.51], [0.0, 0.0, 18.49], [1.98, 1.98, 18.49], [-1.97, 5.93, 20.47], [0.0, 1.97, 20.51], [-1.98, 3.95, 20.48], [-3.95, 3.95, 22.47], [-1.88, 5.93, 22.46], [1.91, 1.97, 24.41], [0.0, 1.97, 24.29], [-1.97, 3.95, 24.43], [-0.0, 3.95, 6.68], [1.97, 5.93, 6.6], [1.97, 5.92, 8.58], [-0.0, 5.92, 8.6], [1.97, 3.95, 8.6], [-0.0, 3.95, 10.59], [1.97, 5.92, 10.58], [-1.98, 1.98, 12.56], [0.0, 5.92, 12.56], [1.98, 3.95, 12.56], [0.0, 3.95, 14.54], [-1.98, 1.98, 14.54], [-1.98, 1.98, 16.51], [0.0, 5.92, 16.51], [1.98, 3.95, 16.51], [0.0, 3.95, 18.49], [-1.98, 1.98, 18.49], [1.97, 5.92, 20.47], [-0.0, 5.93, 20.44], [1.97, 3.95, 20.48], [-0.0, 3.94, 22.46], [1.88, 5.92, 22.46], [-1.9, 1.97, 24.41], [0.0, 5.92, 24.7], [1.98, 3.95, 24.43], [-1.97, 3.94, 44.6], [1.98, 2.23, 44.47], [1.98, 5.66, 44.47], [0.01, 1.96, 42.99], [0.01, 5.91, 42.99], [-0.0, 3.94, 41.55], [-3.93, 3.94, 41.55], [-1.97, 3.94, 40.12], [1.98, 3.94, 40.12], [-1.97, 5.91, 38.69], [1.98, 5.91, 38.69], [0.01, 1.96, 37.26], [0.01, 5.91, 37.26], [0.01, 3.94, 35.83], [0.01, 7.89, 35.83], [-1.97, 3.94, 34.4], [1.98, 3.94, 34.4], [-1.97, 5.91, 32.97], [1.98, 5.91, 32.97], [0.01, 1.96, 31.54], [0.01, 5.91, 31.56], [0.01, 3.96, 30.13], [0.01, 7.87, 30.13], [-1.97, 3.94, 28.69], [1.98, 3.94, 28.69], [1.73, 1.97, 27.26], [-1.72, 1.97, 27.26], [0.0, 5.92, 26.75]], "relaxed_positions_A": [[-0.0, 7.9, 6.68], [1.97, 1.98, 6.6], [1.97, 1.97, 8.58], [-0.0, 1.97, 8.6], [-1.98, 3.95, 8.6], [-0.0, 7.9, 10.59], [1.97, 1.97, 10.58], [1.98, 1.98, 12.56], [0.0, 1.98, 12.56], [-1.98, 3.95, 12.56], [0.0, 0.0, 14.54], [1.98, 1.98, 14.54], [1.98, 1.98, 16.51], [0.0, 1.98, 16.51], [-1.98, 3.95, 16.51], [0.0, 0.0, 18.49], [1.98, 1.98, 18.49], [-1.97, 5.92, 20.47], [-0.0, 1.97, 20.51], [-1.97, 3.95, 20.47], [-3.95, 3.95, 22.47], [-1.88, 5.92, 22.45], [1.91, 1.97, 24.41], [0.0, 1.97, 24.26], [-1.97, 3.95, 24.41], [-0.0, 3.95, 6.68], [1.97, 5.93, 6.6], [1.97, 5.92, 8.58], [-0.0, 5.92, 8.6], [1.97, 3.95, 8.6], [-0.0, 3.95, 10.59], [1.97, 5.92, 10.58], [-1.98, 1.98, 12.56], [0.0, 5.92, 12.56], [1.98, 3.95, 12.56], [0.0, 3.95, 14.54], [-1.98, 1.98, 14.54], [-1.98, 1.98, 16.51], [0.0, 5.92, 16.51], [1.98, 3.95, 16.51], [0.0, 3.95, 18.49], [-1.98, 1.98, 18.49], [1.97, 5.92, 20.47], [-0.0, 5.93, 20.43], [1.97, 3.95, 20.47], [0.0, 3.95, 22.47], [1.88, 5.92, 22.45], [-1.91, 1.97, 24.41], [0.0, 5.92, 24.68], [1.98, 3.95, 24.41], [-1.97, 3.95, 44.61], [1.98, 2.23, 44.49], [1.98, 5.66, 44.49], [0.01, 1.97, 43.01], [0.0, 5.92, 43.01], [-0.01, 3.94, 41.57], [-3.93, 3.94, 41.57], [-1.97, 3.94, 40.14], [1.98, 3.94, 40.14], [-1.97, 5.92, 38.71], [1.98, 5.92, 38.71], [0.01, 1.97, 37.28], [0.01, 5.92, 37.28], [0.01, 3.94, 35.85], [0.01, 7.89, 35.85], [-1.97, 3.94, 34.42], [1.98, 3.94, 34.42], [-1.97, 5.92, 32.99], [1.98, 5.92, 32.99], [0.01, 1.97, 31.56], [0.01, 5.92, 31.58], [0.0, 3.96, 30.14], [0.01, 7.88, 30.14], [-1.97, 3.94, 28.71], [1.98, 3.94, 28.71], [1.73, 1.97, 27.27], [-1.72, 1.97, 27.27], [0.0, 5.92, 26.75]], "largest_force_eV_per_A": 0.066}, "notes_on_the_results": {"warnings": ["ZnSe's bare levels, and so the dipole, are those of its partly filled plane, and may be far from a real surface's. So may the line-up, where the crystals hardly bond.", "Alone, the slab of ZnSe has rearranged, moving an atom of Zn by 1.2 Å, much as in the joined cell. Its bare levels are that slab's, and the work is measured against it."]}, "run_times": ["structure search with the learned potential PET-MAD and D3 (78 atoms): 241 s on 16 vCPUs (AMD EPYC).", "r²SCAN+rVV10 potentials and edges of a bulk crystal in our DFT code, 2 runs (2 to 5 atoms): 4 to 5 s each on 16 vCPUs (AMD EPYC, Intel Xeon).", "HSE06 band edges of a bulk crystal in our DFT code, 2 runs (2 to 5 atoms): 6 to 8 s each on 16 vCPUs (AMD EPYC, Intel Xeon).", "r²SCAN+rVV10 relaxation of a slab in our DFT code, 7 runs (28 to 78 atoms): 24 to 193 s each on 16 vCPUs (Intel Xeon).", "r²SCAN+rVV10 single point of a slab in our DFT code, 7 runs (28 to 78 atoms): 23 to 114 s each on 16 vCPUs (Intel Xeon)."]}